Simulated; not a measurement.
{"material": "Pnma Nb₂C(100) on I-42d AgAlTe₂(101)", "family": "metals on semiconductors and insulators", "design": {"substrate": "AgAlTe2", "film": "Nb2C", "fit": 1}, "method": "One abrupt interface between two stoichiometric slabs in vacuum, at 0 K, with the film strained to the substrate. Indices are on the axes of each space group's standard setting. Each crystal was relaxed beforehand in r²SCAN+rVV10 in VASP. The learned potential PET-MAD ranked its faces and endings, and with D3 chose the arrangement, and but for magnetic metals and some other magnets set the film's thinning and inner displacements and each slab's far face, which DFT holds as they are. r²SCAN+rVV10 in our DFT code (PAW, 480 eV, dipole correction) relaxed up to 6 Å on each side of the interface, and the same atoms of each slab alone, for up to three pairs of endings. The values are those of the pair with the highest work of separation less the cost of its two cuts, which is the potential's less what the bare slabs gain in DFT. Band edges are those of the unstrained bulk crystals in HSE06, plus any spin–orbit shift from r²SCAN in VASP, lined up by the atoms' potentials in each slab's middle, and followed to the interface along any field there.", "check_against_measurements": {"summary": "The barriers were compared with published measurements on 249 pairs, whatever face was measured and with a pair's two barriers related by its measured gap, and were 0.45 eV off for electrons and 0.53 for holes (root mean square), with the largest misses on wide gaps. Their differences between two substrates under one metal beat predicting none, though for electrons only narrowly without the gaps of over 5 eV, but those between two metals on one substrate didn't: they were 0.44 eV off against 0.38, though 70% of those measured at 0.2 eV or more had the right sign. The works were compared with those of 62 pairs, mostly from liquid drops on ceramics or glass and then raised by 28% (the median by which the solid metals' calculated surface energies exceed their liquids' measured surface tensions), and were 0.76 J/m² too high on average, most of all on nitrides, SiC and diamond, and their differences were worse than predicting none (1.04 against 0.54 J/m²). The dipole is unchecked. Where two metals' barriers were calculated to differ by 0.65 eV or more, the measured difference was typically a third of that, so a ranking of metals is the calculation's, and may not hold in real contacts. The 25 electron barriers that were calculated at 0.6 eV or less, with 1.5 eV or more for holes, were 0.5 eV too low on average. About a fifth of the library was added after this comparison: most of its magnets, ordered alloys and semimetals, every crystal of over 24 atoms, and those with Pr, Nd or a noble gas. Eleven electron barriers with those metals, seven of them Cr's, were then 0.77 eV off, or 0.43 without Cr on BN, which was 2.2 eV too low. Three more were stopped unfinished.", "properties": {"electron barrier": {"bar": "missed, with an error in a change of substrate of 0.63 eV, against a bar of 0.40 and 1.31 for predicting no change", "least_change_taken_as_resolved": "0.65 eV"}, "hole barrier": {"bar": "missed, with an error in a change of substrate of 0.80 eV, against a bar of 0.40 and 1.71 for predicting no change", "least_change_taken_as_resolved": "0.8 eV"}}, "failed": {"a barrier's change between two metals on one substrate": "an error of 0.44 eV, against a bar of 0.40 and 0.38 for predicting no change", "work of separation": "an error in a change of 1.04 J/m², against a bar of 0.45 and 0.54 for predicting no change"}}, "known_limit": "Against measurements of liquid metals on crystals with a gap, this method's works of separation did worse than predicting no change. They are those of ideal, clean faces, and can be many times the measured ones, above all on diamond, SiC and nitrides. Our DFT code often warns that a k-mesh, which is shifted off Γ, lacks the crystal's symmetry. For 107 bulk crystals with that warning, the HSE06 gaps were within 0.1 eV of VASP's. Its effect on the slabs is untested.", "warnings": ["Nothing tests how far the two crystals would react in time, or whether this interface could be grown. Other faces, endings or oxygen contents can give very different values."], "caution": "Some of these results are doubtful; see the notes after them.", "substrate": {"formula": "AgAlTe2", "space_group": "I-42d", "lattice_lengths_A": [6.338, 6.338, 12.03], "face": "(101)", "cells_in_the_ending": 1, "outer_planes_before_relaxing": "Te, Al at 0.6 Å, Te at 1.3 Å, Al at 2.0 Å", "on_the_relaxed_bare_face": "each element's outermost atom lies at a depth of 0.0 Å for Te, 1.3 Å for Al and 3.2 Å for Ag", "hse06_gap_eV": 1.96, "r2scan_rvv10_gap_without_spin_orbit_coupling_eV": 1.71, "spin_orbit_coupling_included": true, "bare_ionisation_energy_eV": 5.55, "bare_electron_affinity_eV": 3.58}, "film": {"formula": "Nb2C", "space_group": "Pnma", "lattice_lengths_A": [10.951, 3.088, 4.964], "face": "(100)", "cells_in_the_ending": 1, "outer_planes_before_relaxing": "Nb, C at 0.9 Å, Nb at 1.7 Å, Nb at 2.7 Å", "on_the_relaxed_bare_face": "each element's outermost atom lies at a depth of 0.0 Å for Nb and 0.6 Å for C", "note": "The lattice lengths are the unstrained crystal's, and the bare levels the strained film's.", "bare_work_function_eV": 3.41}, "fit": "8 cells of Nb₂C(100) on 3 of AgAlTe₂(101), with [010] along [010], in 129.3 Å² and 240 atoms; the film is strained by +2.7% and +2.6% in the plane and −2.4% along its normal", "values": {"electron_barrier_eV": 1.11, "hole_barrier_eV": 0.85, "work_of_separation_J_per_m2": 2.3, "shortest_distance_across_A": 2.05, "interface_dipole_eV": -1.29}, "standard_errors": {"work_of_separation_J_per_m2": 0.03, "electron_barrier_eV": 0.01, "hole_barrier_eV": 0.01, "interface_dipole_eV": 0.05}, "definitions": {"electron_barrier_eV": "The substrate's conduction edge less the Fermi level.", "hole_barrier_eV": "The Fermi level less the substrate's valence edge.", "work_of_separation_J_per_m2": "The energy to part the interface into two relaxed slabs, with the film still strained.", "shortest_distance_across_A": "The shortest distance between an atom of the substrate and one of the film.", "interface_dipole_eV": "How far joining raises the film's levels against the substrate's, from where a common vacuum level puts them.", "standard_errors": "Rough allowances for tied endings, a field in a slab, charge in r²SCAN's bands or a semimetal's gap on the k-mesh. They aren't statistical, and leave out the method's own error."}, "search": ["the learned potential PET-MAD, with D3's dispersion, relaxed 64 placings of 4 pairs of endings, and has a work of separation of 2.12 J/m² for this one", "AgAlTe₂ ends, before relaxing and in one cell of its face, in Te, Al at 0.6 Å, Te at 1.3 Å, Al at 2.0 Å", "Nb₂C ends, before relaxing and in one cell of its face, in Nb, C at 0.9 Å, Nb at 1.7 Å, Nb at 2.7 Å"], "other_endings": ["in the same DFT with Nb₂C ending in another arrangement of the same planes, which ranks 0.22 J/m² behind: electron barrier 1.10 eV, hole barrier 0.87 eV, dipole −1.39 eV and work of separation 2.24 J/m², with a bare work function of 3.29 eV for Nb₂C and C–Al nearest across (its joined cell's furthest atom, of Al, moved 3.47 Å; less sure, for a rearranged joined cell and the start of a reaction or of mixing)", "in the same DFT with AgAlTe₂ ending in Ag, Te at 0.7 Å, Ag at 1.4 Å, Te at 2.2 Å, which ranks 0.44 J/m² behind: electron barrier 0.97 eV, hole barrier 0.99 eV, dipole −1.03 eV and work of separation 1.86 J/m², with a bare ionisation energy of 5.44 eV for AgAlTe₂ and C–Ag nearest across (its joined cell's furthest atom, of Ag, moved 2.34 Å; less sure, for a rearranged joined cell, a rearranged bare slab and the start of a reaction or of mixing)", "another pair of endings ties with the first, in this ranking or in the potential's alone, so its values could have come first"], "bonding": "shortest distance across 2.05 Å (C–Al, the film's atom first); contacts within 1.17 times their covalent radii and 0.7 Å of both atoms' shortest: C–Al 2.3 per nm² at 2.05–2.10 Å, Nb–Te 12.4 per nm² at 2.77–3.40 Å, Nb–Al 1.5 per nm² at 2.78–3.21 Å", "structure": {"cell_A": [[6.338, 0.0, 0.0], [-3.169, 20.396, 0.0], [0.0, 0.0, 50.4]], "symbols": "Ag Te Ag Te Al Te Al Te Ag Te Ag Te Al Te Al Te Ag Te Ag Te Al Te Al Te Ag Te Ag Te Al Te Al Te Ag Te Ag Te Al Te Al Te Ag Te Ag Te Al Te Al Te Ag Te Ag Te Al Te Al Te Ag Te Ag Te Al Te Al Te Ag Te Ag Te Al Te Al Te Ag Te Ag Te Al Te Al Te Ag Te Ag Te Al Te Al Te Ag Te Ag Te Al Te Al Te Nb C Nb Nb C Nb Nb C Nb Nb C Nb Nb C Nb Nb C Nb Nb C Nb Nb C Nb Nb C Nb Nb C Nb Nb C Nb Nb C Nb Nb C Nb Nb C Nb Nb C Nb Nb C Nb Nb C Nb Nb C Nb Nb C Nb Nb C Nb Nb C Nb Nb C Nb Nb C Nb Nb C Nb Nb C Nb Nb C Nb Nb C Nb Nb C Nb Nb C Nb Nb C Nb Nb C Nb Nb C Nb Nb C Nb Nb C Nb Nb C Nb Nb C Nb Nb C Nb Nb C Nb Nb C Nb Nb C Nb Nb C Nb Nb C Nb Nb C Nb Nb C Nb Nb C Nb Nb C Nb Nb C Nb Nb C Nb", "substrate_atoms": 96, "positions_from_the_learned_potential_A": [[-0.24, 16.02, 7.55], [-2.22, 17.52, 6.73], [-0.38, 18.88, 8.2], [1.75, 14.7, 8.66], [3.26, 16.86, 9.08], [1.76, 18.89, 9.9], [0.02, 14.21, 10.58], [-1.57, 16.2, 11.15], [-0.0, 18.33, 11.98], [1.46, 13.6, 12.68], [3.17, 15.67, 13.38], [1.58, 17.8, 14.2], [3.17, 19.81, 14.79], [-1.46, 15.08, 15.49], [-0.0, 17.15, 16.19], [-1.58, 19.16, 16.77], [3.17, 14.49, 17.59], [1.46, 16.56, 18.29], [3.17, 18.63, 18.99], [-1.58, 13.96, 19.81], [-0.0, 15.96, 20.39], [-1.46, 18.03, 21.09], [-0.0, 20.1, 21.79], [1.58, 15.31, 22.38], [3.55, 17.14, 23.45], [1.49, 19.23, 23.81], [-0.13, 14.99, 24.56], [-1.59, 16.78, 26.08], [-0.06, 18.86, 25.89], [1.81, 14.6, 26.7], [-1.35, 13.49, 28.33], [1.81, 19.13, 27.82], [-0.24, 2.42, 7.55], [4.12, 3.92, 6.73], [-0.38, 5.28, 8.2], [1.75, 1.1, 8.66], [3.26, 3.26, 9.08], [1.76, 5.29, 9.9], [0.02, 0.61, 10.58], [4.76, 2.61, 11.15], [-0.0, 4.73, 11.98], [1.46, 0.01, 12.68], [3.17, 2.07, 13.38], [1.58, 4.2, 14.2], [3.17, 6.21, 14.79], [4.88, 1.48, 15.49], [-0.0, 3.55, 16.19], [4.75, 5.56, 16.77], [3.17, 0.89, 17.59], [1.46, 2.96, 18.29], [3.17, 5.03, 18.99], [4.75, 0.36, 19.81], [-0.0, 2.37, 20.39], [4.88, 4.44, 21.09], [-0.0, 6.51, 21.79], [1.58, 1.72, 22.38], [3.25, 3.78, 23.28], [1.52, 5.91, 23.81], [-0.09, 0.98, 24.48], [4.73, 2.99, 25.56], [-0.13, 5.11, 25.65], [1.84, 0.62, 26.55], [4.86, 3.63, 28.26], [1.68, 4.21, 27.38], [2.93, 9.22, 7.55], [0.95, 10.72, 6.73], [2.79, 12.08, 8.2], [4.92, 7.9, 8.66], [0.09, 10.06, 9.08], [-1.41, 12.09, 9.9], [3.18, 7.41, 10.58], [1.59, 9.4, 11.15], [3.17, 11.53, 11.98], [4.62, 6.8, 12.68], [-0.0, 8.87, 13.38], [-1.58, 11.0, 14.2], [-0.0, 13.01, 14.79], [1.71, 8.28, 15.49], [3.17, 10.35, 16.19], [1.58, 12.36, 16.77], [-0.0, 7.69, 17.59], [4.62, 9.76, 18.29], [-0.0, 11.83, 18.99], [1.58, 7.16, 19.81], [3.17, 9.17, 20.39], [1.71, 11.24, 21.09], [3.17, 13.3, 21.79], [4.75, 8.51, 22.38], [-0.02, 10.69, 23.23], [-1.78, 12.85, 23.87], [3.15, 8.05, 24.55], [1.55, 10.03, 25.49], [2.82, 12.29, 25.85], [4.86, 7.09, 26.61], [1.76, 8.59, 28.28], [-1.32, 11.18, 26.79], [1.81, 13.44, 43.67], [3.39, 14.7, 43.13], [1.81, 15.99, 42.29], [3.39, 13.37, 41.22], [1.81, 12.05, 40.41], [3.39, 15.9, 39.57], [1.81, 13.29, 38.61], [3.39, 17.14, 37.74], [1.81, 15.88, 36.88], [3.39, 13.33, 35.92], [1.81, 14.6, 35.06], [3.39, 15.85, 34.19], [1.81, 13.36, 33.26], [3.41, 14.63, 32.4], [1.82, 15.89, 31.57], [3.34, 13.41, 30.58], [1.81, 12.14, 29.75], [3.46, 15.9, 28.83], [1.81, 8.34, 43.67], [3.39, 9.6, 43.13], [1.81, 10.89, 42.29], [3.39, 8.27, 41.22], [1.81, 6.95, 40.41], [3.39, 10.8, 39.57], [1.81, 8.19, 38.61], [3.39, 12.04, 37.74], [1.81, 10.78, 36.88], [3.39, 8.23, 35.92], [1.81, 9.5, 35.06], [3.39, 10.75, 34.19], [1.8, 8.24, 33.26], [3.38, 9.51, 32.43], [1.8, 10.82, 31.65], [3.37, 8.35, 30.57], [1.74, 7.09, 29.73], [3.36, 10.9, 29.09], [1.81, 3.24, 43.67], [3.39, 4.5, 43.13], [1.81, 5.79, 42.29], [3.39, 3.17, 41.22], [1.81, 1.85, 40.41], [3.39, 5.7, 39.57], [1.81, 3.09, 38.61], [3.39, 6.94, 37.74], [1.81, 5.68, 36.88], [3.39, 3.13, 35.92], [1.81, 4.4, 35.06], [3.39, 5.65, 34.19], [1.8, 3.17, 33.22], [3.38, 4.44, 32.38], [1.79, 5.74, 31.54], [3.4, 3.21, 30.56], [1.84, 1.94, 29.77], [3.36, 5.96, 28.88], [-1.36, 18.54, 43.67], [0.23, 19.8, 43.13], [1.81, 0.69, 42.29], [0.22, 18.47, 41.22], [-1.36, 17.15, 40.41], [3.39, 0.6, 39.57], [-1.36, 18.39, 38.61], [3.39, 1.85, 37.74], [1.81, 0.58, 36.88], [0.23, 18.43, 35.92], [-1.36, 19.7, 35.06], [3.39, 0.55, 34.19], [-1.35, 18.45, 33.19], [0.25, 19.69, 32.33], [1.82, 0.56, 31.53], [0.27, 18.45, 30.4], [-1.32, 17.17, 29.6], [3.4, 0.78, 28.97], [-1.36, 13.44, 43.67], [0.23, 14.7, 43.13], [-1.36, 15.99, 42.29], [0.22, 13.37, 41.22], [-1.36, 12.05, 40.41], [0.23, 15.9, 39.57], [-1.36, 13.29, 38.61], [0.22, 17.14, 37.74], [-1.36, 15.88, 36.88], [0.23, 13.33, 35.92], [-1.36, 14.6, 35.06], [0.22, 15.85, 34.19], [-1.36, 13.37, 33.26], [0.22, 14.63, 32.41], [-1.35, 15.91, 31.54], [0.28, 13.4, 30.6], [-1.36, 12.12, 29.86], [0.24, 15.83, 28.91], [4.98, 8.34, 43.67], [0.23, 9.6, 43.13], [-1.36, 10.89, 42.29], [0.22, 8.27, 41.22], [4.98, 6.95, 40.41], [0.23, 10.8, 39.57], [4.97, 8.19, 38.61], [0.22, 12.04, 37.74], [-1.36, 10.78, 36.88], [0.23, 8.23, 35.92], [-1.36, 9.5, 35.06], [0.22, 10.75, 34.19], [4.97, 8.24, 33.27], [0.21, 9.51, 32.44], [-1.38, 10.81, 31.62], [0.15, 8.36, 30.58], [4.91, 7.11, 29.8], [0.26, 10.92, 29.08], [4.98, 3.24, 43.67], [0.23, 4.5, 43.13], [4.98, 5.79, 42.29], [0.22, 3.17, 41.22], [4.98, 1.85, 40.41], [0.23, 5.7, 39.57], [4.97, 3.09, 38.61], [0.22, 6.94, 37.74], [4.98, 5.68, 36.88], [0.23, 3.13, 35.92], [4.98, 4.4, 35.06], [0.22, 5.65, 34.19], [4.98, 3.17, 33.21], [0.22, 4.43, 32.37], [4.96, 5.71, 31.55], [0.29, 3.26, 30.48], [5.02, 2.03, 29.57], [0.1, 6.01, 28.87], [1.81, 18.54, 43.67], [-2.94, 19.8, 43.13], [4.98, 0.69, 42.29], [3.39, 18.47, 41.22], [1.81, 17.15, 40.41], [0.23, 0.6, 39.57], [1.81, 18.39, 38.61], [0.22, 1.85, 37.74], [4.98, 0.58, 36.88], [3.39, 18.43, 35.92], [1.81, 19.7, 35.06], [0.22, 0.55, 34.19], [1.81, 18.45, 33.19], [-2.95, 19.68, 32.33], [5.0, 0.64, 31.53], [3.41, 18.44, 30.42], [1.85, 16.99, 29.68], [0.29, 0.75, 28.97]], "relaxed_positions_A": [[-0.24, 16.02, 7.55], [-2.22, 17.52, 6.73], [-0.38, 18.88, 8.2], [1.75, 14.7, 8.66], [3.26, 16.86, 9.08], [1.76, 18.89, 9.9], [0.02, 14.21, 10.58], [-1.57, 16.2, 11.15], [0.0, 18.33, 11.98], [1.46, 13.6, 12.68], [3.17, 15.67, 13.38], [1.58, 17.8, 14.2], [3.17, 19.81, 14.79], [-1.46, 15.08, 15.49], [0.0, 17.15, 16.19], [-1.58, 19.16, 16.77], [3.17, 14.49, 17.59], [1.46, 16.56, 18.29], [3.17, 18.63, 18.99], [-1.58, 13.96, 19.81], [0.0, 15.96, 20.39], [-1.46, 18.03, 21.09], [0.0, 20.1, 21.79], [1.58, 15.31, 22.38], [3.59, 17.13, 23.45], [1.5, 19.23, 23.79], [-0.18, 15.02, 24.5], [-1.62, 16.81, 26.05], [-0.06, 18.84, 25.85], [1.82, 14.6, 26.73], [-1.29, 13.52, 28.31], [1.8, 19.11, 27.82], [-0.24, 2.42, 7.55], [4.12, 3.92, 6.73], [-0.38, 5.28, 8.2], [1.75, 1.1, 8.66], [3.26, 3.26, 9.08], [1.76, 5.29, 9.9], [0.02, 0.61, 10.58], [4.76, 2.61, 11.15], [0.0, 4.73, 11.98], [1.46, 0.01, 12.68], [3.17, 2.07, 13.38], [1.58, 4.2, 14.2], [3.17, 6.21, 14.79], [4.88, 1.48, 15.49], [0.0, 3.55, 16.19], [4.75, 5.56, 16.77], [3.17, 0.89, 17.59], [1.46, 2.96, 18.29], [3.17, 5.03, 18.99], [4.75, 0.36, 19.81], [0.0, 2.37, 20.39], [4.88, 4.44, 21.09], [0.0, 6.51, 21.79], [1.58, 1.72, 22.38], [3.28, 3.77, 23.28], [1.48, 5.84, 23.83], [-0.1, 1.0, 24.46], [4.71, 2.99, 25.58], [-0.19, 5.14, 25.72], [1.84, 0.6, 26.54], [4.85, 3.69, 28.27], [1.63, 4.16, 27.47], [2.93, 9.22, 7.55], [0.95, 10.72, 6.73], [2.79, 12.08, 8.2], [4.92, 7.9, 8.66], [0.09, 10.06, 9.08], [-1.41, 12.09, 9.9], [3.18, 7.41, 10.58], [1.59, 9.4, 11.15], [3.17, 11.53, 11.98], [4.62, 6.8, 12.68], [0.0, 8.87, 13.38], [-1.58, 11.0, 14.2], [0.0, 13.01, 14.79], [1.71, 8.28, 15.49], [3.17, 10.35, 16.19], [1.58, 12.36, 16.77], [0.0, 7.69, 17.59], [4.62, 9.76, 18.29], [0.0, 11.83, 18.99], [1.58, 7.16, 19.81], [3.17, 9.17, 20.39], [1.71, 11.24, 21.09], [3.17, 13.3, 21.79], [4.75, 8.51, 22.38], [-0.07, 10.74, 23.22], [-1.85, 12.84, 23.92], [3.08, 8.0, 24.48], [1.47, 9.96, 25.45], [2.71, 12.22, 25.91], [4.82, 7.19, 26.58], [1.82, 8.56, 28.27], [-1.4, 11.11, 26.79], [1.86, 13.43, 43.7], [3.44, 14.69, 43.16], [1.86, 15.98, 42.32], [3.44, 13.36, 41.25], [1.86, 12.04, 40.44], [3.44, 15.89, 39.6], [1.85, 13.28, 38.64], [3.44, 17.13, 37.77], [1.86, 15.87, 36.91], [3.44, 13.32, 35.95], [1.86, 14.59, 35.1], [3.44, 15.84, 34.22], [1.86, 13.37, 33.28], [3.46, 14.63, 32.41], [1.86, 15.91, 31.55], [3.4, 13.39, 30.58], [1.86, 12.15, 29.73], [3.51, 15.88, 28.82], [1.86, 8.33, 43.7], [3.44, 9.59, 43.16], [1.86, 10.88, 42.32], [3.44, 8.26, 41.25], [1.86, 6.94, 40.44], [3.44, 10.79, 39.6], [1.85, 8.18, 38.64], [3.44, 12.04, 37.77], [1.86, 10.77, 36.91], [3.44, 8.22, 35.95], [1.86, 9.49, 35.1], [3.44, 10.74, 34.22], [1.84, 8.26, 33.29], [3.42, 9.53, 32.44], [1.85, 10.82, 31.63], [3.39, 8.32, 30.6], [1.76, 7.11, 29.73], [3.37, 10.85, 29.1], [1.86, 3.23, 43.7], [3.44, 4.5, 43.16], [1.86, 5.78, 42.32], [3.44, 3.16, 41.25], [1.86, 1.84, 40.44], [3.44, 5.69, 39.6], [1.85, 3.09, 38.64], [3.44, 6.94, 37.77], [1.86, 5.67, 36.91], [3.44, 3.13, 35.95], [1.86, 4.39, 35.1], [3.44, 5.64, 34.22], [1.85, 3.17, 33.25], [3.43, 4.46, 32.39], [1.84, 5.73, 31.53], [3.42, 3.16, 30.6], [1.86, 1.94, 29.72], [3.36, 6.0, 28.82], [-1.31, 18.53, 43.7], [0.27, 19.79, 43.16], [1.86, 0.68, 42.32], [0.27, 18.46, 41.25], [-1.31, 17.14, 40.44], [3.44, 0.6, 39.6], [-1.31, 18.38, 38.64], [3.44, 1.84, 37.77], [1.86, 0.58, 36.91], [0.27, 18.42, 35.95], [-1.31, 19.69, 35.1], [3.44, 0.54, 34.22], [-1.3, 18.46, 33.21], [0.3, 19.71, 32.33], [1.87, 0.59, 31.53], [0.31, 18.46, 30.39], [-1.27, 17.14, 29.58], [3.45, 0.8, 28.91], [-1.31, 13.43, 43.7], [0.27, 14.69, 43.16], [-1.31, 15.98, 42.32], [0.27, 13.36, 41.25], [-1.31, 12.04, 40.44], [0.27, 15.89, 39.6], [-1.31, 13.28, 38.64], [0.27, 17.13, 37.77], [-1.31, 15.87, 36.91], [0.27, 13.32, 35.95], [-1.31, 14.59, 35.1], [0.27, 15.84, 34.22], [-1.31, 13.37, 33.29], [0.27, 14.63, 32.42], [-1.3, 15.91, 31.53], [0.32, 13.37, 30.6], [-1.29, 12.14, 29.83], [0.3, 15.83, 28.91], [5.03, 8.33, 43.7], [0.27, 9.59, 43.16], [-1.31, 10.88, 42.32], [0.27, 8.26, 41.25], [5.03, 6.94, 40.44], [0.27, 10.79, 39.6], [5.02, 8.18, 38.64], [0.27, 12.04, 37.77], [-1.31, 10.77, 36.91], [0.27, 8.22, 35.95], [-1.31, 9.49, 35.1], [0.27, 10.74, 34.22], [5.01, 8.26, 33.28], [0.26, 9.52, 32.43], [-1.32, 10.83, 31.59], [0.18, 8.37, 30.56], [4.95, 7.14, 29.79], [0.36, 10.93, 28.97], [5.03, 3.23, 43.7], [0.27, 4.5, 43.16], [5.03, 5.78, 42.32], [0.27, 3.16, 41.25], [5.03, 1.84, 40.44], [0.27, 5.69, 39.6], [5.02, 3.09, 38.64], [0.27, 6.94, 37.77], [5.03, 5.67, 36.91], [0.27, 3.13, 35.95], [5.03, 4.39, 35.1], [0.27, 5.64, 34.22], [5.03, 3.18, 33.24], [0.27, 4.45, 32.38], [5.01, 5.71, 31.51], [0.34, 3.24, 30.48], [5.06, 2.04, 29.56], [0.12, 6.09, 28.77], [1.86, 18.53, 43.7], [-2.89, 19.79, 43.16], [5.03, 0.68, 42.32], [3.44, 18.46, 41.25], [1.86, 17.14, 40.44], [0.27, 0.6, 39.6], [1.85, 18.38, 38.64], [0.27, 1.84, 37.77], [5.03, 0.58, 36.91], [3.44, 18.42, 35.95], [1.86, 19.69, 35.1], [0.27, 0.54, 34.22], [1.86, 18.47, 33.22], [-2.89, 19.7, 32.35], [5.05, 0.64, 31.52], [3.49, 18.4, 30.43], [1.9, 17.01, 29.67], [0.29, 0.7, 28.97]], "largest_force_eV_per_A": 0.013}, "notes_on_the_results": {"warnings": ["The joined cell has rearranged, moving an atom of Al in AgAlTe₂ by 3.4 Å, and another search could end elsewhere.", "The crystals have begun to react or mix, and the values include that. These atoms have lost at least half of their shortest bonds to their own crystal, and are bonded to the other: 2 Al of AgAlTe₂ (from Te to C) and 1 Te of AgAlTe₂ (from Al to Nb)."]}, "run_times": ["structure search with the learned potential PET-MAD and D3 (240 atoms): 494 s on 16 vCPUs (Intel Xeon).", "r²SCAN+rVV10 potentials and edges of a bulk crystal in our DFT code (8 atoms): 5 s on 16 vCPUs (AMD EPYC).", "HSE06 band edges of a bulk crystal in our DFT code (8 atoms): 17 s on 16 vCPUs (AMD EPYC).", "r²SCAN+rVV10 relaxation of a slab in our DFT code, 3 runs (240 atoms): 980 to 2,308 s each on 60 vCPUs (AMD EPYC).", "r²SCAN+rVV10 single point of a slab in our DFT code, 3 runs (240 atoms): 547 to 1,271 s each on 60 vCPUs (AMD EPYC, Intel Xeon).", "r²SCAN+rVV10 relaxation of a slab in our DFT code, 4 runs (96 to 144 atoms): 141 to 241 s each on 16 vCPUs (AMD EPYC, Intel Xeon).", "r²SCAN+rVV10 single point of a slab in our DFT code, 4 runs (96 to 144 atoms): 104 to 217 s each on 16 vCPUs (Intel Xeon)."]}